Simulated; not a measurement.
{"reaction": "Al(C2H5)3 + Br → Al(CH3CH)(C2H5)2 + HBr", "what": "Abstraction in the gas: Br takes H from C.", "about": "One reaction of two uncharged molecules in the gas. The first is a precursor for atomic layer or chemical vapour deposition, a fragment of one or the product of its earlier exchanges, and the other a co-reactant, etchant, by-product or radical that it may meet. Such reactions run where doses overlap, and are only analogues of those on a surface. The reaction was listed by rule, so the same pair may react faster in another way, and its molecules may never have been made. Each is taken as a monomer, though some, such as BH3 and many of Al's, dimerise. Formulas show which atoms are joined, and no multiple bonds.", "method": {"program": "PySCF 2.15.1, in Gaussian basis sets with density fitting. Elements beyond Kr have scalar-relativistic core potentials, and lighter ones no relativity.", "search": "The learned potential OrbMol-v2 searched each molecule's shapes, conformers and spins. It sought the path from random guesses with the bonds half made, and by drawing the free molecules together, and followed each saddle down on both sides. Isomers of one complex are taken to interconvert freely.", "structures": "The lowest few forms of each molecule and the lowest path's saddles were relaxed in ωB97X-D3(BJ), in def2-TZVP with def2-SVP on C and H. So were that path's intermediates, and the reactants' complex and the deepest one where the potential binds them by over 34 kJ/mol, in one whole spin. That functional also gave the harmonic vibrations (by finite differences), the dipoles, the Mayer bond orders and the Hirshfeld charges, whose free atoms are spherical, spin-restricted Hartree–Fock ones.", "energies": "Single points on those structures in def2-TZVPD, with no counterpoise correction. ωB97M-V is the main method, and each molecule has the spin that is lowest in it. Open shells are unrestricted, and so is a singlet saddle, pair's complex or molecule with a partly filled d shell, where ωB97X-D3(BJ) finds that lower. Those states were tested for stability only in that functional, from which the others start. The d⁰ molecules of Cr, Ru and Os were tested too, unless a doubt says otherwise, but are taken as open shells only where all four functionals prefer that by 8 kJ/mol or more, since exact exchange favours it. Other singlet molecules are restricted and untested. r²SCAN has no exact exchange, and usually puts barriers too low. Spin–orbit coupling is left out, but for the levels of free O, OH and halogen atoms, which are from separate first-order PBE0 runs in our DFT code.", "CCSD(T)": "On restricted Hartree–Fock orbitals with a frozen core, in def2-TZVPP, plus MP2's change on going to def2-QZVPP. It isn't extrapolated to a complete basis. Transition metals' outer s and p shells, and the d shells of Ga to Br and In to I, are correlated in these valence bases with no counterpoise correction, which overbinds their saddles and complexes (by up to 26 kJ/mol, or 39%, in a few tests in MP2).", "thermal_terms": "Ideal gases at 1 bar, of rigid rotors with unscaled harmonic vibrations, each in one conformer. The entropy of modes under about 100 cm⁻¹ is damped by Grimme's formula. All the methods share these terms.", "rates": "Transition-state theory from the free reactants over each saddle, with Eckart's tunnelling. That is in series with their meeting, as hard spheres 5 Å across, and with the products' parting, by detailed balance with such a meeting (or for a single product, with its falling apart at kT/h). They're forward rates, in the limit of high pressure, with any complex in a steady state. An error of 10 kJ/mol changes one eightfold at 300 °C. The shared entropies' error can be tenfold too, and isn't in the spread."}, "known_errors": ["Against measurements on small molecules, ωB97M-V missed three of our five marks. Its reaction enthalpies are off by 7 kJ/mol on average (8%) in 27 cases with no transition metal, which passed, and by 20 (24%) in 14 with one, which missed. Its 16 rates of abstraction are off threefold on average, which passed. Its 12 other rates are off twentyfold, and their changes between like cases by 106%, which missed. The worst are its only two of transition metals: Ti(NMe2)4 with NH3 is ten million times too slow, for no known reason, and Fe(CO)4 with H2, which changes spin, 20,000 times too fast. Its 20 activation energies are off by 7 kJ/mol (42%), which missed. In that order CCSD(T), which lacks that Ti case, is off by 6%, 16%, elevenfold, eightfold and 21%. Four more cases have no calculated rate. Nearly all the rates are of silanes and germanes, and none is of Mo, W, Ru, Rh or Ir, nor of an exchange between centres, a silylation, an addition to an oxo or a transfer of O.", "In 47 random cases with a rate, most of them small, a separate search from other random starts gave one over ten times higher in 1 (2%), by 300,000 times, and over ten times lower in 2.", "DFT refines only the potential's lowest saddle for a stage, unless that fails. "], "molecules": {"Al(C2H5)3": {"spin": "singlet", "reacting_bonds": ["C–H 1.11 Å, order 0.90"], "charges_e": ["Al +0.57", "C -0.26"], "dipole_D": 0.0, "symmetry_number": 3}, "Br": {"spin": "doublet", "dipole_D": 0.0, "symmetry_number": 1}, "Al(CH3CH)(C2H5)2": {"spin": "doublet", "charges_e": ["Al +0.53"], "dipole_D": 0.62, "symmetry_number": 1}, "HBr": {"spin": "singlet", "reacting_bonds": ["Br–H 1.42 Å, order 0.99"], "charges_e": ["Br -0.10"], "dipole_D": 0.95, "symmetry_number": 1}}, "reaction_enthalpy_at_298_K_kJ_mol": {"ωB97M-V": 27.7, "PW6B95-D3(BJ)": 19.8, "PBE0-D3(BJ)": 15.1, "r²SCAN-D4": 1.6, "CCSD(T)": 20.7, "range": "26.1 kJ/mol, 154% of their mean size", "signs": "too near zero to tell"}, "of_which_zero_point_kJ_mol": -16.7, "reaction_entropy_at_298_K_J_mol_K": 33.6, "ωB97M-V_reaction_free_energy_at_1_bar_kJ_mol": {"100 °C": 15.0, "200 °C": 11.3, "300 °C": 7.5, "400 °C": 3.7}, "paths": [{"whole_spin": "doublet", "tries": 76, "path": "The lowest found. A lower one may exist.", "stages": [{"no_barrier": "On the potential the free products can fall together into the reactants' complex with no barrier. ωB97X-D3(BJ) single points at 18 places on that approach, from +4 to -218 kJ/mol over those molecules in their lowest spins, show none over 4 kJ/mol, though one between two of them wouldn't show, and that functional and basis tend to bind more than ωB97M-V does."}], "lowest_complexes_found": [{"what": "the reactants' complex", "enthalpy_over_the_free_reactants_at_298_K_kJ_mol": {"ωB97M-V": -165.6, "PW6B95-D3(BJ)": -182.4, "PBE0-D3(BJ)": -185.3, "r²SCAN-D4": -202.4, "range": "36.8 kJ/mol, 20% of their mean size", "signs": "agree"}, "entropy_at_298_K_J_mol_K": -107.4, "parting": ["C–H 1.10 Å, order 0.92"], "forming": ["Br–H 3.26 Å, order 0.00"], "other_bonds_between_the_two": ["Al–Br 2.30 Å, order 1.05"], "charge_on_the_first_reactants_atoms_e": 0.25, "spin_on_them": 0.97}]}], "rates": {"no_saddle": "The methods enter only by the reaction's free energy, so their agreement says nothing of the rate's error.", "°C": [100, 200, 300, 400], "log10_rate_constant_cm3_per_molecule_and_s": {"ωB97M-V": [-11.6, -10.7, -10.2, -9.8], "PW6B95-D3(BJ)": [-10.5, -10.0, -9.7, -9.5], "PBE0-D3(BJ)": [-10.0, -9.7, -9.5, -9.4], "r²SCAN-D4": [-9.5, -9.5, -9.4, -9.4], "CCSD(T)": [-10.6, -10.0, -9.7, -9.6], "range": [2.1, 1.2, 0.8, 0.4]}, "ωB97M-V_log10_chance_per_collision": [-2.1, -1.3, -0.8, -0.5], "ωB97M-V_limited_at_300_°C_by": "the products' parting, so this is only a ceiling, and the need to line up can make the real rate far lower"}, "doubts": ["Some of these results are doubtful; see the notes after them."], "notes_on_the_results": {"doubts": ["At 100 °C and 1 bar a complex's free energy in ωB97M-V is 126 kJ/mol under both the free reactants' and the products'. So once collisions have cooled it the pair can be held there, and the products may come far more slowly than this rate, which counts only free reactants."]}, "run_times": ["search over shapes, conformers and spins, with the learned potential OrbMol-v2, 3 runs (2 to 22 atoms): 14 to 98 s each on 4 vCPUs (AMD EPYC).", "ωB97X-D3(BJ) relaxations and vibrations, and single points in four functionals, in PySCF, 2 runs (21 to 22 atoms): 856 to 1,574 s each on 8 vCPUs (AMD EPYC).", "ωB97X-D3(BJ) relaxations and vibrations, and single points in four functionals, in PySCF, 2 runs (1 to 2 atoms): 7 to 10 s each on 4 vCPUs (AMD EPYC).", "search for a reaction's path, with the learned potential OrbMol-v2 (23 atoms): 577 s on 16 vCPUs (AMD EPYC).", "ωB97X-D3(BJ) single points along a path, in PySCF (23 atoms): 1,153 s on 8 vCPUs (AMD EPYC).", "ωB97X-D3(BJ) relaxation of a complex, its vibrations, and single points in four functionals, in PySCF (23 atoms): 2,045 s on 8 vCPUs (AMD EPYC).", "CCSD(T) in a triple-zeta basis, and MP2 in that and a quadruple-zeta one, in PySCF, 2 runs (21 to 22 atoms): 1,993 to 14,241 s each on 32 vCPUs (AMD EPYC).", "CCSD(T) in a triple-zeta basis, and MP2 in that and a quadruple-zeta one, in PySCF, 2 runs (1 to 2 atoms): 5 to 6 s each on 4 vCPUs (AMD EPYC)."]}